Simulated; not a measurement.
{"series": "Pairs of Zr on a site of Ga with a defect between the sites in β-Ga2O3, at the charge +2", "what_changes": "the partner", "about": "These values are gathered from the members' own records, and the series may have further members that aren't given here. A pair of members is compared in the methods that have both. The methods disagree on it if two put it in opposite orders, each by more than any stated margin, and it's otherwise too close to tell if one is within that margin. Signs are counted likewise. A percentage is null where the mean size is within the margin. Agreement between methods doesn't show that they're right.", "quantities": [{"quantity": "the relaxation volume with the Fermi level tied to the conduction band's edge, in Å³", "methods_and_checks": ["Plane-wave PAW DFT, from supercells' stresses, with each method on its own lattice. Against measurements, and as a share of their mean size, HSE06 missed the volumes of 12 dopants in Si, Ge, GaAs and diamond by 20% on average, the pressure shifts of 16 levels in Si, Ge, GaAs and InP by 19%, and the traceless dipoles of 6 defects in Si and diamond by 26%, with every clear sign right. Most of those levels' shifts are largely the band's own. No other host was checked, and so no oxide or nitride."], "members": [{"member": "an interstitial H", "note": "In the search this pair lay above its separated parts at every Fermi level, so it isn't bound, and would last only while they can't move.", "HSE06": 26.4, "DD-r²SCAN": 26.0, "r²SCAN": 25.9}, {"member": "an interstitial O", "note": "In the search this pair lay above its separated parts at every Fermi level, so it isn't bound, and would last only while they can't move.", "HSE06": 30.9, "DD-r²SCAN": 30.3, "r²SCAN": 30.0}], "agreement": {"margin": 0.7, "all methods": {"on_each_member's_sign": {"agree": 2, "disagree": 0}, "on_each_pair's_order": {"agree": 1, "disagree": 0}}, "DD-r²SCAN against HSE06": {"on_each_member's_sign": {"agree": 2, "disagree": 0}, "on_each_pair's_order": {"agree": 1, "disagree": 0}, "mean_difference": -0.5, "mean_absolute_difference_as_percent_of_the_mean_size": 1.7, "mean_absolute_difference_in_changes_between_members_as_percent_of_their_mean_size": 4.4}, "r²SCAN against HSE06": {"on_each_member's_sign": {"agree": 2, "disagree": 0}, "on_each_pair's_order": {"agree": 1, "disagree": 0}, "mean_difference": -0.7, "mean_absolute_difference_as_percent_of_the_mean_size": 2.4, "mean_absolute_difference_in_changes_between_members_as_percent_of_their_mean_size": 8.9}}}]}